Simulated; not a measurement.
{"material": "I-42m Cu₂ZnSiTe₄(110) on Fd-3m La₂Hf₂O₇(110)", "family": "junctions of semiconductors and insulators", "design": {"substrate": "La2Hf2O7", "film": "Cu2ZnSiTe4", "fit": 1}, "method": "One abrupt interface between two stoichiometric slabs in vacuum, at 0 K, with the film strained to the substrate. Indices are on the axes of each space group's standard setting. Each crystal was relaxed beforehand in r²SCAN+rVV10 in VASP. The learned potential PET-MAD ranked its faces and endings, and with D3 chose the arrangement, and but for magnetic metals and some other magnets set the film's thinning and inner displacements and each slab's far face, which DFT holds as they are. r²SCAN+rVV10 in our DFT code (PAW, 480 eV, dipole correction) relaxed up to 6 Å on each side of the interface, and the same atoms of each slab alone, for up to three pairs of endings. The values are those of the pair with the highest work of separation less the cost of its two cuts, which is the potential's less what the bare slabs gain in DFT. Band edges are those of the unstrained bulk crystals in HSE06, plus any spin–orbit shift from r²SCAN in VASP, lined up by the atoms' potentials in each slab's middle, and followed to the interface along any field there.", "check_against_measurements": {"summary": "The valence offsets were compared with published measurements on 103 pairs, whatever face was measured, and the conduction offsets on 40, many of them derived from measured gaps. They were 0.91 and 0.93 eV off (root mean square). Half of the valence offsets were within 0.38 eV, but 19 missed by over 1 eV, and the worst by 3.9 eV. Sorted afterwards, those with a face that is said to be made neutral by a partly filled plane, or with a warning of a field, did no better than predicting no change, and those with a gap of over 6 eV were about 1.2 eV off. The work and the dipole are unchecked. About a fifth of the library was added after this comparison: most of its magnets, ordered alloys and semimetals, every crystal of over 24 atoms, and those with Pr, Nd or a noble gas.", "properties": {"valence offset": {"bar": "missed, with a mean error in a change of 0.92 eV, against a bar of 0.35 and 1.76 for predicting no change", "least_change_taken_as_resolved": "0.95 eV"}, "conduction offset": {"bar": "missed, with a mean error in a change of 0.70 eV, against a bar of 0.35 and 1.42 for predicting no change", "least_change_taken_as_resolved": "0.95 eV"}}}, "known_limit": "Our DFT code often warns that a k-mesh, which is shifted off Γ, lacks the crystal's symmetry. For 107 bulk crystals with that warning, the HSE06 gaps were within 0.1 eV of VASP's. Its effect on the slabs is untested.", "warnings": ["Nothing tests how far the two crystals would react in time, or whether this interface could be grown. Other faces, endings or oxygen contents can give very different values."], "caution": "Some of these results are doubtful; see the notes after them.", "substrate": {"formula": "La2Hf2O7", "space_group": "Fd-3m", "lattice_lengths_A": [10.736, 10.736, 10.736], "face": "(110)", "cells_in_the_ending": 1, "outer_planes_before_relaxing": "O₂, LaHf at 0.3 Å, O₂ at 0.7 Å, La₂Hf₂O₆ at 2.2 Å (the cut goes through a plane of O₄, and leaves it partly filled, with O₂)", "on_the_relaxed_bare_face": "each element's outermost atom lies at a depth of 0.0 Å for O, 0.2 Å for La and 0.3 Å for Hf", "hse06_gap_eV": 5.9, "r2scan_rvv10_gap_without_spin_orbit_coupling_eV": 4.76, "spin_orbit_coupling_included": true, "bare_ionisation_energy_eV": 6.66, "bare_electron_affinity_eV": 0.76}, "film": {"formula": "Cu2ZnSiTe4", "space_group": "I-42m", "lattice_lengths_A": [5.952, 5.952, 11.845], "face": "(110)", "cells_in_the_ending": 1, "outer_planes_before_relaxing": "CuTe, ZnSiTe₂ at 2.1 Å (the cut goes through a plane of Cu₂Te₂, and leaves it partly filled, with CuTe)", "on_the_relaxed_bare_face": "each element's outermost atom lies at a depth of 0.0 Å for Te, 1.9 Å for Cu, 2.0 Å for Si and 2.5 Å for Zn", "note": "The lattice lengths are the unstrained crystal's, and the bare levels the strained film's.", "hse06_gap_eV": 0.88, "r2scan_rvv10_gap_without_spin_orbit_coupling_eV": 0.5, "spin_orbit_coupling_included": true, "bare_ionisation_energy_eV": 5.45, "bare_electron_affinity_eV": 4.57}, "fit": "3 cells of Cu₂ZnSiTe₄(110) on 2 of La₂Hf₂O₇(110), with [1-11] along [1-10], in 163.0 Å² and 364 atoms; the film is strained by +4.7% and +4.1% in the plane and −3.0% along its normal", "values": {"valence_offset_eV": 2.53, "conduction_offset_eV": -2.49, "work_of_separation_J_per_m2": 0.33, "shortest_distance_across_A": 1.82, "interface_dipole_eV": 1.31, "alignment": "straddling (type I), with the lower conduction edge in Cu₂ZnSiTe₄ and the higher valence edge in Cu₂ZnSiTe₄"}, "standard_errors": {}, "definitions": {"valence_offset_eV": "The film's valence edge less the substrate's.", "conduction_offset_eV": "The film's conduction edge less the substrate's.", "work_of_separation_J_per_m2": "The energy to part the interface into two relaxed slabs, with the film still strained.", "shortest_distance_across_A": "The shortest distance between an atom of the substrate and one of the film.", "interface_dipole_eV": "How far joining raises the film's levels against the substrate's, from where a common vacuum level puts them."}, "search": ["the learned potential PET-MAD, with D3's dispersion, relaxed 32 placings, and has a work of separation of 0.36 J/m² for this one", "La₂Hf₂O₇ ends, before relaxing and in one cell of its face, in O₂, LaHf at 0.3 Å, O₂ at 0.7 Å, La₂Hf₂O₆ at 2.2 Å (the cut goes through a plane of O₄, and leaves it partly filled, with O₂)", "Cu₂ZnSiTe₄ ends, before relaxing and in one cell of its face, in CuTe, ZnSiTe₂ at 2.1 Å (the cut goes through a plane of Cu₂Te₂, and leaves it partly filled, with CuTe)"], "other_endings": [], "bonding": "shortest distance across 1.82 Å (Cu–O, the film's atom first); contacts within 1.17 times their covalent radii and 0.7 Å of both atoms' shortest: Cu–O 1.2 per nm² at 1.82–1.88 Å, Te–Hf 0.6 per nm² at 3.17 Å, Te–La 1.2 per nm² at 3.29–3.91 Å", "structure": {"cell_A": [[7.592, 0.0, 0.0], [0.0, 21.473, 0.0], [0.0, 0.0, 60.48]], "symbols": "O O La Hf O O La La Hf Hf O O O O O O O O O O La La Hf Hf O O O O La La Hf Hf O O O O O O O O O O La La Hf Hf O O O O La La Hf Hf O O O O O O O O O O La La Hf Hf O O O O La La Hf Hf O O O O O O O O O O La La Hf Hf O O O O La La Hf Hf O O O O O O O O La Hf O O O O La Hf O O La La Hf Hf O O O O O O O O O O La La Hf Hf O O O O La La Hf Hf O O O O O O O O O O La La Hf Hf O O O O La La Hf Hf O O O O O O O O O O La La Hf Hf O O O O La La Hf Hf O O O O O O O O O O La La Hf Hf O O O O La La Hf Hf O O O O O O O O La Hf O O Cu Te Zn Si Te Te Te Cu Cu Te Zn Si Te Te Te Cu Cu Te Zn Si Te Te Te Cu Cu Te Zn Si Te Te Te Cu Cu Te Zn Si Te Te Te Cu Cu Te Zn Si Te Te Te Cu Cu Te Zn Si Te Te Te Cu Cu Te Zn Si Te Te Te Cu Cu Te Zn Si Te Te Te Cu Cu Te Zn Si Te Te Te Cu Cu Te Zn Si Te Te Te Cu Cu Te Zn Si Te Te Te Cu Cu Te Zn Si Te Te Te Cu Cu Te Zn Si Te Te Te Cu Cu Te Zn Si Te Te Te Cu Cu Te Zn Si Te Te Te Cu Cu Te Zn Si Te Te Te Cu Cu Te Zn Si Te Te Te Cu", "substrate_atoms": 220, "positions_from_the_learned_potential_A": [[5.9, 8.11, 7.42], [1.69, 8.11, 7.41], [3.79, 9.57, 7.62], [7.59, 9.23, 7.75], [1.48, 0.01, 7.97], [6.12, 0.01, 7.97], [1.92, 6.7, 9.38], [5.67, 6.7, 9.38], [1.8, 1.2, 9.57], [5.79, 1.2, 9.57], [3.79, 8.3, 9.44], [0.0, 5.51, 9.52], [0.0, 2.12, 9.5], [3.8, 0.72, 9.25], [0.0, 8.55, 9.57], [3.8, 5.18, 9.49], [1.58, 10.7, 11.07], [2.26, 2.7, 10.94], [5.34, 2.7, 10.93], [6.01, 10.7, 11.08], [7.59, 4.04, 11.24], [3.8, 9.26, 11.48], [7.59, 9.32, 11.46], [3.79, 4.1, 11.26], [6.01, 8.07, 11.75], [5.35, 5.36, 11.76], [2.24, 5.36, 11.76], [1.58, 8.07, 11.75], [5.69, 1.34, 13.28], [1.9, 1.34, 13.28], [5.69, 6.71, 13.28], [1.9, 6.71, 13.28], [7.59, 2.68, 13.28], [3.8, 10.74, 13.28], [3.8, 7.57, 13.28], [0.0, 5.85, 13.28], [3.8, 3.16, 13.28], [0.0, 10.26, 13.28], [5.35, 5.37, 14.84], [6.03, 8.05, 14.84], [1.56, 8.05, 14.84], [2.24, 5.37, 14.84], [3.8, 9.39, 15.18], [0.0, 4.03, 15.18], [3.8, 4.03, 15.18], [0.0, 9.39, 15.18], [2.24, 2.68, 15.52], [1.56, 10.74, 15.52], [6.03, 10.74, 15.52], [5.35, 2.68, 15.52], [1.9, 6.71, 17.08], [5.69, 6.71, 17.08], [1.9, 1.34, 17.08], [5.69, 1.34, 17.08], [3.8, 8.05, 17.08], [0.0, 5.37, 17.08], [0.0, 2.2, 17.08], [3.8, 0.48, 17.08], [0.0, 8.53, 17.08], [3.8, 4.89, 17.08], [1.56, 0.0, 18.64], [2.24, 2.68, 18.64], [5.35, 2.68, 18.64], [6.03, 0.0, 18.64], [0.0, 4.03, 18.98], [3.8, 9.39, 18.98], [0.0, 9.39, 18.98], [3.8, 4.03, 18.98], [6.03, 8.05, 19.32], [5.35, 5.37, 19.32], [2.24, 5.37, 19.32], [1.56, 8.05, 19.32], [5.67, 1.41, 20.85], [1.94, 1.4, 20.88], [5.71, 6.66, 20.86], [1.89, 6.66, 20.85], [0.01, 2.7, 20.9], [3.81, 21.45, 20.9], [3.79, 7.56, 20.86], [0.0, 5.86, 20.82], [3.81, 3.16, 20.9], [7.59, 10.3, 20.86], [5.38, 5.35, 22.4], [6.03, 8.07, 22.35], [1.55, 8.06, 22.39], [2.25, 5.33, 22.36], [3.81, 9.24, 22.62], [0.03, 4.01, 22.96], [3.81, 4.1, 22.92], [7.58, 9.35, 22.67], [2.29, 2.69, 23.22], [1.65, 21.42, 23.09], [6.0, 21.44, 23.09], [5.38, 2.72, 23.19], [1.95, 6.73, 24.63], [5.69, 6.71, 24.75], [1.85, 1.18, 24.6], [5.81, 1.25, 24.56], [3.9, 8.35, 24.69], [0.01, 5.5, 24.62], [0.05, 2.11, 24.64], [3.84, 0.85, 25.0], [7.47, 8.58, 24.57], [3.82, 5.18, 24.65], [1.55, 21.43, 26.18], [6.13, 0.04, 26.16], [3.61, 9.7, 26.55], [0.03, 9.27, 26.4], [6.09, 7.91, 26.88], [1.73, 8.07, 26.42], [5.9, 18.84, 7.42], [1.69, 18.85, 7.41], [3.79, 20.31, 7.62], [7.59, 19.97, 7.75], [1.48, 10.75, 7.97], [6.12, 10.75, 7.97], [1.92, 17.43, 9.38], [5.67, 17.43, 9.38], [1.8, 11.94, 9.57], [5.79, 11.94, 9.57], [3.79, 19.04, 9.44], [0.0, 16.24, 9.52], [0.0, 12.86, 9.5], [3.8, 11.46, 9.25], [0.0, 19.28, 9.57], [3.8, 15.92, 9.49], [1.58, 21.44, 11.07], [2.26, 13.44, 10.94], [5.34, 13.44, 10.93], [6.01, 21.44, 11.08], [7.59, 14.78, 11.24], [3.8, 19.99, 11.48], [7.59, 20.06, 11.46], [3.79, 14.83, 11.26], [6.01, 18.81, 11.75], [5.35, 16.1, 11.76], [2.24, 16.1, 11.76], [1.58, 18.81, 11.75], [5.69, 12.08, 13.28], [1.9, 12.08, 13.28], [5.69, 17.45, 13.28], [1.9, 17.45, 13.28], [7.59, 13.42, 13.28], [3.8, 21.47, 13.28], [3.8, 18.31, 13.28], [0.0, 16.59, 13.28], [3.8, 13.9, 13.28], [0.0, 20.99, 13.28], [5.35, 16.1, 14.84], [6.03, 18.79, 14.84], [1.56, 18.79, 14.84], [2.24, 16.1, 14.84], [3.8, 20.13, 15.18], [0.0, 14.76, 15.18], [3.8, 14.76, 15.18], [0.0, 20.13, 15.18], [2.24, 13.42, 15.52], [1.56, 21.47, 15.52], [6.03, 21.47, 15.52], [5.35, 13.42, 15.52], [1.9, 17.45, 17.08], [5.69, 17.45, 17.08], [1.9, 12.08, 17.08], [5.69, 12.08, 17.08], [3.8, 18.79, 17.08], [0.0, 16.1, 17.08], [0.0, 12.94, 17.08], [3.8, 11.22, 17.08], [0.0, 19.27, 17.08], [3.8, 15.62, 17.08], [1.56, 10.74, 18.64], [2.24, 13.42, 18.64], [5.35, 13.42, 18.64], [6.03, 10.74, 18.64], [0.0, 14.76, 18.98], [3.8, 20.13, 18.98], [0.0, 20.13, 18.98], [3.8, 14.76, 18.98], [6.03, 18.79, 19.32], [5.35, 16.1, 19.32], [2.24, 16.1, 19.32], [1.56, 18.79, 19.32], [5.65, 12.18, 20.87], [1.91, 12.18, 20.86], [5.71, 17.4, 20.88], [1.89, 17.4, 20.87], [7.57, 13.47, 20.92], [3.79, 10.77, 20.85], [3.79, 18.3, 20.88], [0.0, 16.6, 20.84], [3.79, 13.92, 20.9], [0.03, 21.02, 20.88], [5.34, 16.07, 22.37], [6.06, 18.83, 22.34], [1.58, 18.78, 22.43], [2.21, 16.11, 22.43], [3.87, 19.92, 22.7], [7.52, 14.83, 22.96], [3.78, 14.85, 22.93], [0.01, 20.07, 22.7], [2.2, 13.48, 23.16], [1.61, 10.72, 23.07], [5.95, 10.72, 23.07], [5.31, 13.45, 23.23], [1.89, 17.48, 24.7], [5.58, 17.34, 25.23], [1.79, 12.0, 24.53], [5.76, 11.93, 24.6], [3.82, 19.03, 24.84], [7.54, 16.29, 24.7], [7.56, 12.88, 24.68], [3.76, 11.7, 25.03], [0.02, 19.33, 24.64], [3.74, 15.91, 24.69], [1.46, 10.75, 26.08], [6.06, 10.64, 26.12], [3.99, 20.46, 26.66], [0.01, 20.04, 26.45], [5.9, 18.97, 26.84], [1.48, 18.74, 26.95], [7.17, 20.56, 52.1], [1.76, 20.17, 53.07], [5.72, 17.5, 50.42], [2.67, 21.06, 50.98], [5.15, 20.09, 50.83], [0.42, 16.47, 51.12], [1.48, 20.04, 48.92], [1.47, 17.42, 48.95], [6.66, 20.98, 48.89], [3.96, 16.44, 48.79], [2.78, 20.97, 46.83], [5.32, 17.41, 46.83], [0.2, 16.56, 46.83], [5.36, 20.02, 46.83], [3.96, 16.48, 44.85], [6.6, 21.01, 44.78], [1.53, 17.44, 44.79], [1.43, 20.05, 44.72], [5.31, 17.39, 42.74], [2.79, 20.99, 42.74], [5.26, 20.14, 42.74], [0.3, 16.44, 42.74], [1.43, 20.05, 40.77], [1.53, 17.44, 40.7], [6.59, 21.01, 40.7], [3.96, 16.47, 40.64], [2.78, 20.97, 38.66], [5.32, 17.41, 38.66], [0.2, 16.56, 38.66], [5.36, 20.02, 38.66], [3.96, 16.48, 36.68], [6.6, 21.01, 36.61], [1.53, 17.44, 36.62], [1.43, 20.05, 36.55], [5.31, 17.39, 34.57], [2.79, 20.99, 34.58], [5.26, 20.14, 34.57], [0.3, 16.44, 34.57], [1.41, 19.96, 32.63], [1.55, 17.29, 32.44], [6.5, 20.94, 32.41], [4.04, 16.45, 32.46], [3.16, 21.03, 31.04], [5.37, 17.29, 30.4], [0.35, 16.67, 30.21], [5.4, 19.93, 30.22], [4.26, 16.1, 28.49], [2.38, 17.56, 28.04], [4.64, 13.41, 52.1], [6.82, 13.01, 53.07], [3.19, 10.35, 50.42], [0.14, 13.9, 50.98], [2.62, 12.93, 50.83], [5.48, 9.32, 51.12], [6.54, 12.89, 48.92], [6.53, 10.26, 48.95], [4.13, 13.83, 48.89], [1.43, 9.29, 48.79], [0.25, 13.82, 46.83], [2.79, 10.25, 46.83], [5.26, 9.4, 46.83], [2.83, 12.87, 46.83], [1.43, 9.32, 44.85], [4.06, 13.86, 44.78], [6.59, 10.28, 44.79], [6.49, 12.9, 44.72], [2.78, 10.24, 42.74], [0.26, 13.83, 42.74], [2.73, 12.98, 42.74], [5.36, 9.29, 42.74], [6.49, 12.9, 40.77], [6.6, 10.28, 40.7], [4.06, 13.86, 40.7], [1.43, 9.32, 40.64], [0.25, 13.82, 38.66], [2.79, 10.25, 38.66], [5.26, 9.4, 38.66], [2.83, 12.87, 38.66], [1.43, 9.32, 36.68], [4.06, 13.86, 36.61], [6.59, 10.28, 36.62], [6.49, 12.9, 36.55], [2.78, 10.24, 34.57], [0.26, 13.83, 34.58], [2.73, 12.98, 34.57], [5.36, 9.29, 34.57], [6.55, 12.96, 32.54], [6.73, 10.36, 32.64], [3.98, 13.84, 32.42], [1.43, 9.22, 32.69], [0.74, 14.13, 30.95], [2.67, 10.28, 30.76], [5.25, 9.56, 30.63], [2.94, 12.8, 30.27], [1.66, 8.86, 29.04], [5.8, 8.27, 28.65], [2.11, 6.25, 52.1], [4.29, 5.85, 53.07], [0.66, 3.19, 50.42], [5.2, 6.74, 50.98], [0.09, 5.77, 50.83], [2.95, 2.16, 51.12], [4.01, 5.73, 48.92], [4.0, 3.1, 48.95], [1.6, 6.67, 48.89], [6.49, 2.13, 48.79], [5.31, 6.66, 46.83], [0.26, 3.09, 46.83], [2.73, 2.24, 46.83], [0.3, 5.71, 46.83], [6.49, 2.16, 44.85], [1.53, 6.7, 44.78], [4.06, 3.12, 44.79], [3.96, 5.74, 44.72], [0.25, 3.08, 42.74], [5.32, 6.67, 42.74], [0.2, 5.82, 42.74], [2.83, 2.13, 42.74], [3.96, 5.74, 40.77], [4.06, 3.12, 40.7], [1.53, 6.7, 40.7], [6.49, 2.16, 40.64], [5.31, 6.66, 38.66], [0.26, 3.09, 38.66], [2.73, 2.24, 38.66], [0.3, 5.71, 38.66], [6.49, 2.16, 36.68], [1.53, 6.7, 36.61], [4.06, 3.12, 36.62], [3.96, 5.74, 36.55], [0.25, 3.08, 34.57], [5.32, 6.67, 34.58], [0.2, 5.82, 34.57], [2.83, 2.13, 34.57], [4.01, 5.72, 32.55], [4.14, 3.1, 32.52], [1.47, 6.58, 32.43], [6.54, 2.1, 32.48], [5.74, 6.85, 30.9], [0.14, 3.08, 30.42], [2.68, 2.15, 30.57], [0.43, 5.65, 30.23], [6.89, 1.99, 28.34], [4.63, 2.33, 29.12]], "relaxed_positions_A": [[5.9, 8.11, 7.42], [1.69, 8.11, 7.41], [3.79, 9.57, 7.62], [7.59, 9.23, 7.75], [1.48, 0.01, 7.97], [6.12, 0.01, 7.97], [1.92, 6.7, 9.38], [5.67, 6.7, 9.38], [1.8, 1.2, 9.57], [5.79, 1.2, 9.57], [3.79, 8.3, 9.44], [0.0, 5.51, 9.52], [0.0, 2.12, 9.5], [3.8, 0.72, 9.25], [0.0, 8.55, 9.57], [3.8, 5.18, 9.49], [1.58, 10.7, 11.07], [2.26, 2.7, 10.94], [5.34, 2.7, 10.93], [6.01, 10.7, 11.08], [7.59, 4.04, 11.24], [3.8, 9.26, 11.48], [7.59, 9.32, 11.46], [3.79, 4.1, 11.26], [6.01, 8.07, 11.75], [5.35, 5.36, 11.76], [2.24, 5.36, 11.76], [1.58, 8.07, 11.75], [5.69, 1.34, 13.28], [1.9, 1.34, 13.28], [5.69, 6.71, 13.28], [1.9, 6.71, 13.28], [7.59, 2.68, 13.28], [3.8, 10.74, 13.28], [3.8, 7.57, 13.28], [0.0, 5.85, 13.28], [3.8, 3.16, 13.28], [0.0, 10.26, 13.28], [5.35, 5.37, 14.84], [6.03, 8.05, 14.84], [1.56, 8.05, 14.84], [2.24, 5.37, 14.84], [3.8, 9.39, 15.18], [0.0, 4.03, 15.18], [3.8, 4.03, 15.18], [0.0, 9.39, 15.18], [2.24, 2.68, 15.52], [1.56, 10.74, 15.52], [6.03, 10.74, 15.52], [5.35, 2.68, 15.52], [1.9, 6.71, 17.08], [5.69, 6.71, 17.08], [1.9, 1.34, 17.08], [5.69, 1.34, 17.08], [3.8, 8.05, 17.08], [0.0, 5.37, 17.08], [0.0, 2.2, 17.08], [3.8, 0.48, 17.08], [0.0, 8.53, 17.08], [3.8, 4.89, 17.08], [1.56, 0.0, 18.64], [2.24, 2.68, 18.64], [5.35, 2.68, 18.64], [6.03, 0.0, 18.64], [0.0, 4.03, 18.98], [3.8, 9.39, 18.98], [0.0, 9.39, 18.98], [3.8, 4.03, 18.98], [6.03, 8.05, 19.32], [5.35, 5.37, 19.32], [2.24, 5.37, 19.32], [1.56, 8.05, 19.32], [5.67, 1.41, 20.86], [1.94, 1.41, 20.88], [5.71, 6.66, 20.87], [1.88, 6.66, 20.86], [0.01, 2.7, 20.91], [3.81, 21.47, 20.89], [3.79, 7.56, 20.87], [0.0, 5.86, 20.83], [3.81, 3.17, 20.9], [7.58, 10.3, 20.87], [5.38, 5.35, 22.42], [6.03, 8.06, 22.36], [1.55, 8.04, 22.41], [2.24, 5.32, 22.38], [3.81, 9.24, 22.64], [0.02, 4.0, 22.97], [3.81, 4.09, 22.92], [7.58, 9.34, 22.67], [2.28, 2.68, 23.23], [1.63, 21.41, 23.11], [6.0, 21.42, 23.11], [5.37, 2.7, 23.2], [1.93, 6.71, 24.66], [5.68, 6.68, 24.75], [1.84, 1.18, 24.6], [5.79, 1.23, 24.57], [3.88, 8.31, 24.7], [-0.0, 5.49, 24.64], [0.03, 2.1, 24.66], [3.83, 0.81, 24.99], [7.47, 8.57, 24.58], [3.81, 5.16, 24.66], [1.53, 21.43, 26.19], [6.12, 0.04, 26.19], [3.68, 9.67, 26.52], [0.05, 9.27, 26.39], [6.03, 7.98, 26.92], [1.7, 8.04, 26.48], [5.9, 18.84, 7.42], [1.69, 18.85, 7.41], [3.79, 20.31, 7.62], [7.59, 19.97, 7.75], [1.48, 10.75, 7.97], [6.12, 10.75, 7.97], [1.92, 17.43, 9.38], [5.67, 17.43, 9.38], [1.8, 11.94, 9.57], [5.79, 11.94, 9.57], [3.79, 19.04, 9.44], [0.0, 16.24, 9.52], [0.0, 12.86, 9.5], [3.8, 11.46, 9.25], [0.0, 19.28, 9.57], [3.8, 15.92, 9.49], [1.58, 21.44, 11.07], [2.26, 13.44, 10.94], [5.34, 13.44, 10.93], [6.01, 21.44, 11.08], [7.59, 14.78, 11.24], [3.8, 19.99, 11.48], [7.59, 20.06, 11.46], [3.79, 14.83, 11.26], [6.01, 18.81, 11.75], [5.35, 16.1, 11.76], [2.24, 16.1, 11.76], [1.58, 18.81, 11.75], [5.69, 12.08, 13.28], [1.9, 12.08, 13.28], [5.69, 17.45, 13.28], [1.9, 17.45, 13.28], [7.59, 13.42, 13.28], [3.8, 21.47, 13.28], [3.8, 18.31, 13.28], [0.0, 16.59, 13.28], [3.8, 13.9, 13.28], [0.0, 20.99, 13.28], [5.35, 16.1, 14.84], [6.03, 18.79, 14.84], [1.56, 18.79, 14.84], [2.24, 16.1, 14.84], [3.8, 20.13, 15.18], [0.0, 14.76, 15.18], [3.8, 14.76, 15.18], [0.0, 20.13, 15.18], [2.24, 13.42, 15.52], [1.56, 21.47, 15.52], [6.03, 21.47, 15.52], [5.35, 13.42, 15.52], [1.9, 17.45, 17.08], [5.69, 17.45, 17.08], [1.9, 12.08, 17.08], [5.69, 12.08, 17.08], [3.8, 18.79, 17.08], [0.0, 16.1, 17.08], [0.0, 12.94, 17.08], [3.8, 11.22, 17.08], [0.0, 19.27, 17.08], [3.8, 15.62, 17.08], [1.56, 10.74, 18.64], [2.24, 13.42, 18.64], [5.35, 13.42, 18.64], [6.03, 10.74, 18.64], [0.0, 14.76, 18.98], [3.8, 20.13, 18.98], [0.0, 20.13, 18.98], [3.8, 14.76, 18.98], [6.03, 18.79, 19.32], [5.35, 16.1, 19.32], [2.24, 16.1, 19.32], [1.56, 18.79, 19.32], [5.66, 12.17, 20.87], [1.92, 12.17, 20.86], [5.7, 17.4, 20.88], [1.89, 17.4, 20.87], [7.58, 13.47, 20.93], [3.79, 10.77, 20.86], [3.8, 18.31, 20.88], [0.0, 16.61, 20.84], [3.79, 13.93, 20.91], [0.01, 21.0, 20.89], [5.36, 16.07, 22.4], [6.04, 18.78, 22.43], [1.57, 18.77, 22.43], [2.21, 16.1, 22.43], [3.82, 19.96, 22.69], [7.55, 14.79, 22.96], [3.79, 14.85, 22.92], [0.01, 20.05, 22.69], [2.22, 13.46, 23.17], [1.61, 10.7, 23.07], [5.97, 10.71, 23.08], [5.33, 13.45, 23.22], [1.91, 17.46, 24.73], [5.64, 17.43, 24.94], [1.8, 11.99, 24.53], [5.77, 11.94, 24.59], [3.78, 19.05, 24.8], [7.58, 16.26, 24.7], [7.58, 12.87, 24.67], [3.78, 11.64, 24.99], [0.05, 19.32, 24.65], [3.77, 15.92, 24.68], [1.47, 10.73, 26.08], [6.08, 10.66, 26.13], [3.95, 20.39, 26.64], [-0.0, 20.02, 26.45], [5.89, 18.93, 26.76], [1.54, 18.77, 26.96], [7.23, 20.66, 52.14], [1.81, 20.26, 53.11], [5.78, 17.6, 50.46], [2.73, 21.15, 51.02], [5.21, 20.18, 50.86], [0.48, 16.57, 51.15], [1.54, 20.14, 48.96], [1.53, 17.51, 48.99], [6.71, 21.08, 48.92], [4.02, 16.54, 48.83], [2.84, 21.07, 46.86], [5.38, 17.5, 46.87], [0.26, 16.65, 46.86], [5.42, 20.12, 46.86], [4.02, 16.57, 44.89], [6.65, 21.11, 44.82], [1.59, 17.53, 44.82], [1.49, 20.15, 44.76], [5.37, 17.49, 42.78], [2.85, 21.08, 42.78], [5.32, 20.23, 42.78], [0.36, 16.54, 42.78], [1.49, 20.15, 40.8], [1.59, 17.53, 40.73], [6.65, 21.11, 40.74], [4.02, 16.57, 40.67], [2.84, 21.07, 38.7], [5.38, 17.5, 38.7], [0.26, 16.65, 38.69], [5.42, 20.12, 38.69], [4.02, 16.57, 36.72], [6.65, 21.11, 36.65], [1.59, 17.53, 36.65], [1.49, 20.15, 36.59], [5.37, 17.49, 34.61], [2.85, 21.08, 34.61], [5.32, 20.23, 34.61], [0.36, 16.54, 34.61], [1.44, 20.06, 32.66], [1.55, 17.4, 32.45], [6.52, 21.04, 32.43], [4.03, 16.56, 32.51], [3.17, 21.14, 31.05], [5.26, 17.4, 30.41], [0.31, 16.74, 30.26], [5.4, 20.05, 30.25], [4.05, 16.33, 28.53], [1.88, 17.59, 28.39], [4.7, 13.5, 52.14], [6.88, 13.1, 53.11], [3.25, 10.44, 50.46], [0.2, 13.99, 51.02], [2.68, 13.02, 50.86], [5.54, 9.41, 51.15], [6.6, 12.98, 48.96], [6.59, 10.35, 48.99], [4.18, 13.92, 48.92], [1.49, 9.38, 48.83], [0.31, 13.91, 46.86], [2.85, 10.34, 46.87], [5.32, 9.5, 46.86], [2.89, 12.96, 46.86], [1.49, 9.41, 44.89], [4.12, 13.95, 44.82], [6.65, 10.37, 44.82], [6.55, 12.99, 44.76], [2.84, 10.33, 42.78], [0.32, 13.92, 42.78], [2.79, 13.07, 42.78], [5.42, 9.38, 42.78], [6.55, 12.99, 40.8], [6.65, 10.37, 40.73], [4.12, 13.95, 40.74], [1.49, 9.41, 40.67], [0.31, 13.91, 38.7], [2.85, 10.34, 38.7], [5.32, 9.5, 38.69], [2.89, 12.96, 38.69], [1.49, 9.41, 36.72], [4.12, 13.95, 36.65], [6.65, 10.37, 36.65], [6.55, 12.99, 36.59], [2.84, 10.33, 34.61], [0.32, 13.92, 34.61], [2.79, 13.07, 34.61], [5.42, 9.38, 34.61], [6.56, 13.06, 32.59], [6.75, 10.46, 32.66], [4.02, 13.96, 32.48], [1.45, 9.33, 32.73], [0.75, 14.21, 30.97], [2.71, 10.35, 30.79], [5.3, 9.65, 30.65], [2.96, 12.91, 30.35], [1.72, 8.96, 29.06], [5.85, 8.29, 28.71], [2.17, 6.34, 52.14], [4.34, 5.95, 53.11], [0.72, 3.28, 50.46], [5.26, 6.84, 51.02], [0.15, 5.86, 50.86], [3.01, 2.25, 51.15], [4.07, 5.82, 48.96], [4.06, 3.19, 48.99], [1.65, 6.76, 48.92], [6.55, 2.22, 48.83], [5.37, 6.75, 46.86], [0.32, 3.19, 46.87], [2.79, 2.34, 46.86], [0.36, 5.8, 46.86], [6.55, 2.25, 44.89], [1.59, 6.79, 44.82], [4.12, 3.21, 44.82], [4.02, 5.83, 44.76], [0.31, 3.17, 42.78], [5.38, 6.77, 42.78], [0.26, 5.92, 42.78], [2.89, 2.22, 42.78], [4.02, 5.83, 40.8], [4.12, 3.21, 40.73], [1.59, 6.79, 40.74], [6.55, 2.25, 40.67], [5.37, 6.75, 38.7], [0.32, 3.19, 38.7], [2.79, 2.34, 38.69], [0.36, 5.8, 38.69], [6.55, 2.25, 36.72], [1.59, 6.79, 36.65], [4.12, 3.21, 36.65], [4.02, 5.83, 36.59], [0.31, 3.17, 34.61], [5.38, 6.77, 34.61], [0.26, 5.92, 34.61], [2.89, 2.22, 34.61], [4.04, 5.82, 32.59], [4.18, 3.19, 32.53], [1.51, 6.7, 32.48], [6.58, 2.19, 32.51], [5.75, 6.94, 30.9], [0.17, 3.18, 30.46], [2.71, 2.26, 30.58], [0.46, 5.76, 30.3], [6.93, 2.12, 28.38], [4.68, 2.48, 29.17]], "largest_force_eV_per_A": 0.032}, "notes_on_the_results": {"warnings": ["La₂Hf₂O₇'s bare levels, and so the dipole, are those of its partly filled plane, and may be far from a real surface's. So may the line-up, where the crystals hardly bond.", "In the slab of Cu₂ZnSiTe₄, the elements' potentials have shifted from the bulk's by amounts that differ by 0.32 eV, and their mean places its edges.", "Cu₂ZnSiTe₄'s bare levels, and so the dipole, are those of its partly filled plane, and may be far from a real surface's. So may the line-up, where the crystals hardly bond.", "The joined cell has rearranged, moving an atom of Cu in Cu₂ZnSiTe₄ by 2.2 Å, and another search could end elsewhere.", "The crystals have begun to react or mix, and the values include that. These atoms have lost at least half of their shortest bonds to their own crystal, and are bonded to the other: 1 Te of Cu₂ZnSiTe₄ (from Cu to Hf) and 1 Cu of Cu₂ZnSiTe₄ (from Te to O).", "Alone, the slab of Cu₂ZnSiTe₄ has rearranged, moving an atom of Cu by 3.1 Å. Its bare levels are that slab's, and the work is measured against it."]}, "run_times": ["structure search with the learned potential PET-MAD and D3 (364 atoms): 1,148 s on 16 vCPUs (AMD EPYC).", "r²SCAN+rVV10 potentials and edges of a bulk crystal in our DFT code, 2 runs (8 to 22 atoms): 8 to 9 s each on 16 vCPUs (AMD EPYC).", "HSE06 band edges of a bulk crystal in our DFT code (22 atoms): 20 s on 60 vCPUs (AMD EPYC).", "HSE06 band edges of a bulk crystal in our DFT code (8 atoms): 17 s on 16 vCPUs (AMD EPYC).", "r²SCAN+rVV10 relaxation of a slab in our DFT code, 2 runs (364 atoms): 2,248 to 3,781 s each on 60 vCPUs (Intel Xeon).", "r²SCAN+rVV10 single point of a slab in our DFT code (364 atoms): 589 s on 60 vCPUs (Intel Xeon).", "r²SCAN+rVV10 relaxation of a slab in our DFT code, 2 runs (144 to 220 atoms): 400 to 473 s each on 16 vCPUs (Intel Xeon).", "r²SCAN+rVV10 single point of a slab in our DFT code, 2 runs (144 to 220 atoms): 299 to 402 s each on 16 vCPUs (Intel Xeon)."]}